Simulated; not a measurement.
{"capacitor": "A film of wurtzite Al₀.₆₇Sc₀.₃₃N (0001), 8 cation planes thick, at the polar bulk's lattice, between Ti-ended TiN(111) electrodes, polarised upwards, with one added N atom in the layer of cation plane 4", "model": "It's a periodic stack at 0 K, which starts as one domain with abrupt, coherent interfaces, though the search may move their outermost anions. One slab of the electrode joins the film's top to the next image's bottom, which shorts the capacitor. The cell's area is 55.3 Å², each plane has 6 of the film's cations, and the electrodes are strained onto it. The alloy is one ordered arrangement, with the same composition in every layer, and its rarer cations in zigzag chains of neighbours across the film, so its gap can differ from a random alloy's. Unless a change is named, the film starts stoichiometric, in whole bilayers. Polarisation is counted from the flat, layered form's, so it points to the metal-polar face.", "method": "Plane-wave PAW DFT in VASP 6.6.1 at 520 eV, with 3 irreducible k-points, Gaussian smearing of 0.15 eV and no spin. For each face the learned potential PET-MAD proposed structures, from a basin-hopping search of the registry and the outermost atoms' places, at one orientation of the electrode. Where it found several low ones, they were ranked by three DFT steps each, in a film of 6 cation planes whose middle was held as in the bulk. The whole stack's atoms and its third cell vector were then relaxed in r²SCAN+rVV10, with PET-MAD proposing the steps. Every other method is a single point on that structure. In that relaxed stack PET-MAD tried 24 places for the atom. After three DFT steps its best starts had 0.00 eV and 0.00 eV over the one that was relaxed in r²SCAN+rVV10, as a neutral cell. The defect repeats every 55 Å² (1.8×10¹⁴ cm⁻²), with its nearest image 5.6 Å away. A defect can trade electrons with the electrodes, and a charged one is then a sheet of charge, which can cost more than a dilute one would. The N comes from N₂ at 0 K, with no zero-point energy or correction of the molecule's binding. Where atoms took each other's sites, the defect is given where it ended. The bands' shifts are those of the electrostatic potential at the cations. A barrier is the distance from the Fermi level to the film's band edge, extrapolated to its outermost cations along the straight line of the electrostatic potential at its middle's atoms, whose slope is the field. In a polar (001) fluorite that line is fitted with a tail from each face, which falls to 31% a plane, so its field is the one that the middle would have without the faces' distortions. r²SCAN+rVV10's edges are those of a crystal that repeats the film's middle, on a Γ-centred mesh and without spin–orbit coupling. A layer's offset is null where it lacks a fifth or more of the bulk's anions.", "known_errors": "These energies have no measured values to be checked against. Faces of nearly the same energy can have very different barriers, and the search can miss a lower one. Between HfO₂, Hf₀.₅Zr₀.₅O₂ and ZrO₂ on one electrode, beyond the usual shift between those films, 30% of the barriers differed by over 0.25 eV (14% of their mean), and the worst by 2.5 eV, which can reverse the change on switching. So such a difference may come from the face that was found, and not from the film or electrode.", "numerical_checks": "The relaxation took 6 DFT points, and left a largest force of 0.023 eV/Å. A single point with spin ended with no moment over 0.05 µB.", "doubts": ["The electrode is strained by up to 5.6%."], "the_film's_bulk": {"lattice": "stress-free", "atoms_in_its_cell": 12, "that_cell's_r²SCAN+rVV10_edges_A": [5.636, 5.657, 4.96], "angles_deg": [90.0, 90.0, 119.9], "gaps_eV": {"r²SCAN+rVV10": 3.28, "PBEsol": 2.8, "LDA": 2.75, "RPBE": 2.94, "TASK": 3.93, "HSE06": 4.2}, "the_polar_phase's_r²SCAN+rVV10_polarisation_across_the_film_uC_per_cm2": 106.3, "its_PBEsol_optical_permittivity": 5.7}, "the_electrodes": {"crystal": "rock-salt TiN", "face": "Ti-ended TiN(111)", "r²SCAN+rVV10_bulk_a_b_c_A": [4.222, 4.222, 4.222], "principal_strains_to_fit_the_film_percent": [-5.1, -5.6], "atomic_planes": 7, "atoms_in_its_first_plane": {"Ti": 8}}, "energy_to_make_it_eV": {"r²SCAN+rVV10": 2.46, "PBEsol": 2.29, "LDA": 1.85, "RPBE": 3.0, "the_methods_agree_in_sign": "yes", "PBEsol_on_a_finer_k-mesh": 2.3}, "without_the_defect": {"outcome": "It stays polar, with 106% of the bulk's polarisation across its middle.", "r²SCAN+rVV10_barriers_at_the_bottom_and_top_eV": {"for_electrons": [0.73, 1.78], "for_holes": [2.67, 1.62]}, "r²SCAN+rVV10_upward_field_MV_per_cm": 6.0}, "r²SCAN+rVV10_surroundings": {"the_moved_or_added_atom": {"height_above_the_bottom_cation_plane_A": 7.83, "its_nearest_atoms_A": "N 1.45; Al 1.80; Sc 2.09; Sc 2.10; Al 2.36; N 2.60; N 2.83; N 2.95", "Bader_charge_e": -1.35}, "electrons_that_the_electrode's_own_atoms_gain_at_the_bottom_and_top_by_Bader": [-0.18, -0.04], "cation_planes_from_the_bottom": {"height_A": [0.0, 2.49, 4.99, 7.6, 10.08, 12.56, 15.03, 17.52], "cations'_offset_above_their_layer's_anions_A": [0.68, 0.57, 0.57, 0.68, 0.5, 0.48, 0.48, 0.51], "that_offset_in_the_bulk_A": [0.5, 0.5, 0.5, 0.5, 0.5, 0.5, 0.5, 0.5], "states_at_the_Fermi_level_per_eV_and_cation": [0.077, 0.0063, 0.0039, 0.0039, 0.0027, 0.0013, 0.0079, 0.031], "cations'_mean_Bader_charge_e": [2.16, 2.22, 2.23, 2.22, 2.23, 2.23, 2.23, 1.78], "that_offset_without_the_defect_A": [0.63, 0.53, 0.53, 0.54, 0.54, 0.54, 0.53, 0.56], "the_defect's_shift_of_the_bands_against_the_Fermi_level_eV": [0.06, 0.39, 0.63, 0.78, 0.69, 0.49, 0.29, 0.13]}}, "r²SCAN+rVV10_structure": {"formula": "Sc16N73Al32Ti32", "cell_A": [[5.636, 0.0, 0.0], [0.0, 9.81, 0.0], [0.129, -5.013, 30.049]], "only_these_atoms_are_printed": "those within 4.5 Å of the defect", "atoms_x_y_z_A": "N 4.62 1.89 4.35; N 2.16 0.01 4.41; N 4.64 8.03 4.41; Sc 0.03 0.07 4.75; Al 2.87 1.68 5.05; Al 0.02 6.58 5.06; Al 2.87 8.16 5.06; N 0.09 0.47 6.70; N 0.09 3.26 6.92; N 2.93 1.80 6.92; N 0.04 6.58 6.92; N 2.86 8.01 6.94; Al 4.70 1.78 7.53; Al 1.87 3.23 7.55; Al 1.81 6.56 7.58; Sc 1.94 9.80 7.61; Al 4.57 7.88 7.71; N 5.53 9.40 7.83; N 4.62 1.75 9.42; N 1.80 3.08 9.44; N 1.70 6.61 9.47; N 4.48 7.77 9.57; N 2.04 9.76 9.82; Sc 5.51 9.67 9.91; Al 2.86 1.65 10.10; Al 0.02 3.13 10.11; Al 2.75 8.02 10.16; Al 5.60 6.45 10.17; N 5.45 9.70 12.24"}, "run_times": ["r²SCAN+rVV10 relaxation of the film's bulk crystal in VASP (12 atoms): 1,844 s on 32 vCPUs (AMD EPYC).", "r²SCAN+rVV10, PBEsol, LDA, RPBE, TASK band edges of the film's bulk crystal in VASP (12 atoms): 82 s on 32 vCPUs (Intel Xeon).", "HSE06 band edges of the film's bulk crystal in VASP (12 atoms): 927 s on 32 vCPUs (AMD EPYC).", "r²SCAN+rVV10 Berry phases and PBEsol optical permittivity of the film's bulk crystal in VASP (12 atoms): 672 s on 32 vCPUs (AMD EPYC).", "r²SCAN+rVV10 relaxation of an electrode's bulk crystal in VASP (8 atoms): 752 s on 16 vCPUs (AMD EPYC).", "r²SCAN+rVV10 relaxation and single points of a molecule in VASP (2 atoms): 178 s on 16 vCPUs (AMD EPYC).", "search for an interface's structure with the learned potential PET-MAD, 2 runs (104 atoms): 495 to 572 s each on 32 vCPUs (AMD EPYC, Intel Xeon).", "first relaxation of a capacitor with the learned potential PET-MAD, 5 runs (128 to 152 atoms): 16 to 29 s each on 8 vCPUs (AMD EPYC).", "r²SCAN+rVV10 relaxation of a capacitor in VASP, with steps from PET-MAD, 8 runs (128 to 153 atoms): 1,398 to 3,572 s each on 32 vCPUs (AMD EPYC, Intel Xeon).", "search for a defect's site with the learned potential PET-MAD (152 atoms): 108 s on 32 vCPUs (Intel Xeon).", "r²SCAN+rVV10 single point of a capacitor in VASP, with Bader charges by critic2, 2 runs (152 to 153 atoms): 1,178 to 1,287 s each on 32 vCPUs (AMD EPYC, Intel Xeon).", "PBEsol, LDA, RPBE single points of a capacitor in VASP, 2 runs (152 to 153 atoms): 909 to 1,419 s each on 32 vCPUs (AMD EPYC, Intel Xeon).", "PBEsol single point of a capacitor in VASP, 2 runs (152 to 153 atoms): 941 to 945 s each on 32 vCPUs (Intel Xeon).", "r²SCAN+rVV10 single point of a capacitor with spin in VASP, 2 runs (152 to 153 atoms): 2,664 to 3,419 s each on 32 vCPUs (AMD EPYC, Intel Xeon).", "TASK single point of a capacitor in VASP (152 atoms): 976 s on 32 vCPUs (AMD EPYC).", "r²SCAN+rVV10 band edges and Berry phase of a crystal that repeats the film's middle in VASP (12 atoms): 92 s on 32 vCPUs (AMD EPYC)."]}